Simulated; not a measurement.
{"series": "Cu clusters on Si(111), with one H on each top Si atom", "what_changes": "the number of atoms", "about": "These values are gathered from the members' own records, and the series may have further members that aren't given here. A pair of members is compared in the methods that have both. The methods disagree on it if two put it in opposite orders, each by more than any stated margin, and it's otherwise too close to tell if one is within that margin. Signs are counted likewise. A percentage is null where the mean size is within the margin. Agreement between methods doesn't show that they're right.", "quantities": [{"quantity": "binding of the last atom, against a lone adatom, in eV"}, {"quantity": "energy per atom over the bulk metal, in eV", "methods_and_checks": ["Slab DFT in our DFT code, on the lowest flat and heaped clusters that a search with learned potentials and DFT found. Each semilocal method relaxed those, and any hybrid's or VASP's values are single points. A positive binding is a gain. One that breaks or much stretches a bond of the slab counts as reacted, and is used only where no other was found, or where most clusters react. A cluster is heaped if an atom sits on top of others, or stands over 1.2 Å above one and clearly further from the slab, so an upright one counts. Any other is called flat, and can be tilted, puckered or even three-dimensional. Either may be a saddle. This method missed our own marks against measurements. In r²SCAN+rVV10, dimers' binding on metals had a median error of 47% (0.09 eV; always guessing the measured median gives 34%), too strong in 6 of 14, with the right sign in 10 of 11 changes over 0.1 eV. Lone atoms' binding, nearly all on metals, had a median error of 26% (0.53 eV; always guessing the measured median gives 15%), too strong in 21 of 26, with the right sign in 48 of 62 changes over 0.1 eV. Whether the flat cluster of six is the lower gave the observed wetting in 50 of 59 pairs, and wrongly said 'wets' in 9 and 'does not wet' in 0, while guessing that metals alone are wetted gets 50. No nitride, silica or passivated face was among these. The search can miss a form's lowest cluster, and the slab, its mesh or a sheet's cell can be too small. A search of twice the effort from another seed, on 25 random pairs whose surface mostly stays intact, ended over 0.1 eV lower for 8 of 129 structures and as much higher for 1 (by at most 1.2 eV, or 11% of that one's binding against free atoms). It found 6 forms that the first hadn't, and missed 3. With a denser mesh (and a metal one layer thicker) or a wider sheet, the binding per atom of 12 clusters of four against free atoms moved by at most 0.09 eV (2%). Heaped less flat moved by at most 0.11 eV (10% of its mean size), but for one case whose new search missed the lowest heap, by 2.0 eV."], "members": [{"member": "2 atoms", "note": "Its flat form's atoms differ in height by 1.4 Å, so that form isn't a level layer. The cluster that the energies use lies wholly beneath the slab's top layer, so they say nothing of how the metal binds to this surface or wets it. A reacted structure lies 0.4 eV lower in r²SCAN+rVV10. Its own record lists doubts.", "r²SCAN+rVV10": 1.91, "PBEsol": 1.48}, {"member": "3 atoms", "note": "A reacted structure lies 1.2 eV lower in r²SCAN+rVV10. Its own record lists doubts.", "r²SCAN+rVV10": 1.81, "PBEsol": 1.58, "rev-vdW-DF2": 1.64}, {"member": "4 atoms", "note": "A reacted structure lies 1.4 eV lower in r²SCAN+rVV10. Its own record lists doubts.", "r²SCAN+rVV10": 1.58, "PBEsol": 1.39, "rev-vdW-DF2": 1.4}, {"member": "5 atoms", "note": "A reacted structure lies 2.4 eV lower in r²SCAN+rVV10. Its own record lists doubts.", "r²SCAN+rVV10": 1.54, "PBEsol": 1.37, "rev-vdW-DF2": 1.4}, {"member": "6 atoms", "note": "A reacted structure lies 2.5 eV lower in r²SCAN+rVV10. Its own record lists doubts.", "r²SCAN+rVV10": 1.42, "PBEsol": 1.22, "rev-vdW-DF2": 1.24}], "agreement": {"margin": 0.04, "all methods": {"on_each_member's_sign": {"agree": 5, "disagree": 0}, "on_each_pair's_order": {"agree": 8, "disagree": 1, "too_close_to_tell": 1}}, "PBEsol against r²SCAN+rVV10": {"on_each_member's_sign": {"agree": 5, "disagree": 0}, "on_each_pair's_order": {"agree": 8, "disagree": 1, "too_close_to_tell": 1}, "mean_difference": -0.244, "mean_absolute_difference_as_percent_of_the_mean_size": 14.8, "mean_absolute_difference_in_changes_between_members_as_percent_of_their_mean_size": 44.8}, "rev-vdW-DF2 against r²SCAN+rVV10": {"on_each_member's_sign": {"agree": 4, "disagree": 0}, "on_each_pair's_order": {"agree": 5, "disagree": 0, "too_close_to_tell": 1}, "mean_difference": -0.168, "mean_absolute_difference_as_percent_of_the_mean_size": 10.6, "mean_absolute_difference_in_changes_between_members_as_percent_of_their_mean_size": 10.7}}}, {"quantity": "heaped less flat, for the whole cluster (positive if flat is lower), in eV", "methods_and_checks": ["Slab DFT in our DFT code, on the lowest flat and heaped clusters that a search with learned potentials and DFT found. Each semilocal method relaxed those, and any hybrid's or VASP's values are single points. A positive binding is a gain. One that breaks or much stretches a bond of the slab counts as reacted, and is used only where no other was found, or where most clusters react. A cluster is heaped if an atom sits on top of others, or stands over 1.2 Å above one and clearly further from the slab, so an upright one counts. Any other is called flat, and can be tilted, puckered or even three-dimensional. Either may be a saddle. This method missed our own marks against measurements. In r²SCAN+rVV10, dimers' binding on metals had a median error of 47% (0.09 eV; always guessing the measured median gives 34%), too strong in 6 of 14, with the right sign in 10 of 11 changes over 0.1 eV. Lone atoms' binding, nearly all on metals, had a median error of 26% (0.53 eV; always guessing the measured median gives 15%), too strong in 21 of 26, with the right sign in 48 of 62 changes over 0.1 eV. Whether the flat cluster of six is the lower gave the observed wetting in 50 of 59 pairs, and wrongly said 'wets' in 9 and 'does not wet' in 0, while guessing that metals alone are wetted gets 50. No nitride, silica or passivated face was among these. The search can miss a form's lowest cluster, and the slab, its mesh or a sheet's cell can be too small. A search of twice the effort from another seed, on 25 random pairs whose surface mostly stays intact, ended over 0.1 eV lower for 8 of 129 structures and as much higher for 1 (by at most 1.2 eV, or 11% of that one's binding against free atoms). It found 6 forms that the first hadn't, and missed 3. With a denser mesh (and a metal one layer thicker) or a wider sheet, the binding per atom of 12 clusters of four against free atoms moved by at most 0.09 eV (2%). Heaped less flat moved by at most 0.11 eV (10% of its mean size), but for one case whose new search missed the lowest heap, by 2.0 eV."], "members": [{"member": "3 atoms", "note": "A reacted structure lies 1.2 eV lower in r²SCAN+rVV10. Its own record lists doubts.", "r²SCAN+rVV10": -0.09, "PBEsol": -0.17}, {"member": "4 atoms", "note": "A reacted structure lies 1.4 eV lower in r²SCAN+rVV10. Its own record lists doubts.", "r²SCAN+rVV10": 0.21, "PBEsol": 0.31, "rev-vdW-DF2": 0.23, "HSE06+D3(BJ)": 0.24}, {"member": "6 atoms", "note": "A reacted structure lies 2.5 eV lower in r²SCAN+rVV10. Its own record lists doubts.", "r²SCAN+rVV10": 0.0, "PBEsol": 0.29, "rev-vdW-DF2": -0.14, "HSE06+D3(BJ)": -0.11}]}]}